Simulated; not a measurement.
{"formula": "Ra2TeF2", "space_group": "I4/mmm", "property": "band gap", "method": {"name": "HSE06, without phonons or spin–orbit coupling, but for the values that name the coupling", "program": "dft", "known_error": "In our tests on 150 semiconductors to which it gave 1 to 4 eV, HSE06 missed the measured gap by 0.3 eV on average, and was up to about 1 eV too narrow in ionic ones."}, "notes": ["The change that spin–orbit coupling makes to the gap is from HSE06 made self-consistent with it.", "In our tests on 16 gaps under 4 eV, HSE06 with the coupling was 0.2 eV narrower than measured on average, and it can be 1 eV narrower in an ionic crystal.", "Coordinates of k are in the reciprocal axes of the conventional cell.", "The remaining notes are on the crystal's structure and ground state.", "Nearly all the compounds of Ra from which the hull is built are copies of like elements' compounds, so a missing competing phase is likelier than usual."], "structure": {"cell": {"a": 4.48, "c": 14.264}, "sites": [["Ra", "4e", 0, 0, 0.3581], ["Te", "2a", 0, 0, 0], ["F", "4d", 0, 0.5, 0.25]], "relaxed_in": "r²SCAN+rVV10", "starting_structure": "a guess, made by putting other elements into another crystal's structure, with its cell estimated from like compounds, by learned potentials and a fit to DFT's volumes"}, "values": {"band_gap_eV": 3.39, "gap_type": "direct", "valence_top_at": "zone-boundary point k = (0, 0, 1)", "conduction_bottom_at": "zone-boundary point k = (0, 0, 1)", "least_direct_gap_eV": 3.39, "band_gap_with_spin_orbit_eV": 3.06, "least_direct_gap_with_spin_orbit_eV": 3.06}, "ground_state": {"method": "r²SCAN+rVV10", "program": "dft", "energy_above_hull_meV_per_atom": 0, "band_gap_eV": 2.89, "band_gap_with_spin_orbit_eV": 2.6, "magnetic_order": "none"}, "notes_on_the_results": {"notes": ["The valence bands are as high at Γ, to within 0.01 eV."]}, "run_times": {"this_property": ["HSE06 single point with band energies (5 atoms, 75 k-points, bands at 2 k-points): 20 s on 16 vCPUs (Intel Xeon).", "HSE06 single point (5 atoms, 32 k-points): 9 s on 16 vCPUs (Intel Xeon).", "HSE06+SOC single point (5 atoms, 32 k-points): 98 s on 16 vCPUs (AMD EPYC).", "Together these used 34 vCPU-minutes."]}}